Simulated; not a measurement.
{"formula": "GdOAt", "space_group": "P4/nmm", "property": "magnetic ground state among collinear orders", "method": {"name": "r²SCAN+rVV10", "program": "dft", "known_error": "On compounds whose moments are Gd's in our tests, it told rightly whether a magnet has a net moment or is an antiferromagnet in 74 of 88, and gave a net moment to 14 of the 68 antiferromagnets."}, "notes": ["The moments are spins alone, and a site's is that within a sphere whose radius is about 0.4 of its atom's shortest bond.", "The values with spin–orbit coupling rest on a further run, with no atom moved and the spins started along c. All the others leave it out.", "Nearly all the compounds of At from which the hull is built are copies of like elements' compounds, so a missing competing phase is likelier than usual.", "Spin–orbit coupling, left out unless a result names it, is strong in At. In our r²SCAN tests it raised four astatides' formation energies by 0.2 eV per At atom, lowered KAtF₄'s by as much, and narrowed the astatides' gaps by up to 0.9 eV.", "The gap in r²SCAN+rVV10 is typically 20 to 30% too narrow, by our tests.", "With spin–orbit coupling a gap in r²SCAN+rVV10 is usually too narrow, so it needn't be nearer the real one than the gap without."], "caution": "Some of these results are doubtful; see the notes after them.", "structure": {"origin_choice": 2, "cell": {"a": 4.003, "c": 9.485}, "sites": [["Gd", "2c", 0.25, 0.25, 0.116], ["O", "2a", 0.75, 0.25, 0], ["At", "2c", 0.25, 0.25, 0.6743]], "relaxed_in": "r²SCAN+rVV10", "starting_structure": "a guess, made by putting other elements into another crystal's structure, with its cell estimated from like compounds, by learned potentials and a fit to DFT's volumes"}, "values": {"magnetic_order": "antiferromagnetic", "kind_of_order_is_decided_in_this_method": true, "net_moment_μB_per_formula_unit": 0.0, "site_moments_μB": {"Gd": [6.86, -6.86]}, "with_spin_orbit": {"sizes_of_spin_moments_μB": {"Gd": 6.82}}, "without_it_on_the_same_k_points": {"sizes_of_spin_moments_μB": {"Gd": 6.86}}, "list_of_orders": [{"order": "the ground state's order (spins opposed in all of the Gd–Gd pairs at 3.59 Å, none at 4.00 Å and all at 7.82 Å)", "energy_meV_per_magnetic_atom": -5.4}, {"order": "spins opposed in all of the Gd–Gd pairs at 3.59 Å, none at 4.00 Å and none at 7.82 Å", "energy_meV_per_magnetic_atom": -5.4}, {"order": "spins opposed in half of the Gd–Gd pairs at 3.59 Å, all at 4.00 Å and half at 7.82 Å", "energy_meV_per_magnetic_atom": -4.7}, {"order": "spins opposed in half of the Gd–Gd pairs at 3.59 Å, half at 4.00 Å and half at 7.82 Å", "energy_meV_per_magnetic_atom": -3.7}, {"order": "parallel spins", "energy_meV_per_magnetic_atom": 0}]}, "ground_state": {"method": "r²SCAN+rVV10", "program": "dft", "energy_above_hull_meV_per_atom": 0}, "notes_on_the_results": {"notes": ["By their coarse meshes of k-points, the list's energies can be several meV off.", "Spins are opposed in all of the Gd–Gd pairs at 3.59 Å and in none at 4.00 Å. The spins form alternating (001) layers, 2.2 to 7.3 Å apart.", "This is the lowest state found from seven collinear starts. The list's distances and energies, per Gd, are from rougher runs with fewer k-points, on the structure relaxed from parallel spins. With the two compared states relaxed and with the full k-points, this state lies 5.3 meV per Gd below parallel spins. The list leaves out further states, from −2.4 up."]}}